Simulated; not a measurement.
{"formula": "YMo6Te8", "space_group": "R-3", "property": "pair of antisites", "of": {"defect": "Te and Y on each other's sites", "charge": 0}, "method": {"name": "r²SCAN+rVV10 supercell, relaxed in a fixed cell", "program": "dft", "known_error": "It wasn't checked against measurement; in our tests larger cells changed it by up to 0.52 eV, and may change it by more where the two atoms aren't neighbours or leave their sites."}, "notes": ["Two nearby atoms of unlike elements, from among Mo, Te and Y, were exchanged in a supercell of 60 atoms that repeats every 12.3 Å, and all atoms were relaxed in the fixed cell.", "An element's sites are numbered in the order in which the structure lists them.", "The values leave out spin–orbit coupling."], "structure": {"cell": {"a": 10.045, "c": 12.57}, "sites": [["Y", "3a", 0, 0, 0], ["Mo", "18f", 0.0135, 0.161, 0.4111], ["Te", "6c", 0, 0, 0.2363], ["Te", "18f", 0.0075, 0.6368, 0.749]], "relaxed_in": "r²SCAN+rVV10", "starting_structure": "a guess, made by putting other elements into another crystal's structure, and relaxing or resizing it with learned potentials"}, "values": {"energy_to_exchange_two_nearby_atoms_eV": 3.22}, "ground_state": {"method": "r²SCAN+rVV10", "program": "dft", "energy_above_hull_meV_per_atom": 45, "magnetic_order": "none"}, "notes_on_the_results": {"notes": ["The cheapest pair that stays exchanged is Te1–Y (2.97 Å), whose exchange takes 3.22 eV.", "The mean distance to the atoms that were nearest to each site goes from 2.76 to 3.12 Å with Y on Te1's site (1 Te and 3 Mo, which end at 2.84 to 3.71 Å) and from 3.22 to 3.38 Å with Te on Y's site (1 Y and 7 Te, which end at 2.84 to 3.92 Å). Those atoms are each site's nearest before the swap, and needn't be so afterwards. The distances that shorten by 0.4 Å or more, to under 3.6 Å, are 1 Te–Y from 3.68 to 2.87 Å, 2 Te–Y from 3.69 to 3.13 Å, 1 Mo–Y from 4.46 to 3.35 Å and 1 Te–Y from 3.96 to 3.22 Å. In all, 1 Te and 1 Y move by 0.7 to 1.3 Å.", "One Te lies 7.0 Å away, about as far as the supercell reaches, yet its bond to one Y, which is 5.9 Å from the defect, goes from 3.30 to 3.48 Å. So the distortion may be that of the defect and its copies together, and a lone one's may differ. A learned potential (PET-OMat) gave DFT its first guesses. It also pushed the atoms around this pair to look for other minima, and the lowest that it reached in that way led DFT to the form that counts. Also relaxed: Mo–Y (5.40 Å), 0.53 eV higher; Mo–Y (4.70 Å) from a pushed guess, 0.54 eV higher; Mo–Y (4.70 Å) from its first guess, 0.59 eV higher; Te1–Y (2.97 Å) from its first guess, 0.65 eV higher; Te2–Y (3.30 Å), 0.75 eV higher; Mo–Te1 (4.70 Å) from its first guess, 3.05 eV higher; Mo–Te1 (4.70 Å) from a pushed guess, 3.20 eV higher; Mo–Te1 (5.01 Å) from a pushed guess, 3.25 eV higher; Mo–Te1 (4.46 Å), 3.31 eV higher; Mo–Te1 (5.01 Å) from its first guess, 3.39 eV higher. Part of that comparison is only on the relaxation's coarser k-points. Mo–Te2 (2.76 Å) and Mo–Te1 (2.69 Å) don't count, since on relaxing one of the two atoms goes back to its own site. Further pairs were relaxed only with that potential, which puts Mo–Te2 (2.78 Å), Mo–Te2 (2.86 Å) and Mo–Te2 (2.94 Å) higher, though it can misrank them.", "The remaining notes are on the crystal's structure and ground state.", "The ground state's Fermi level lies about 0.2 eV below a gap of about 0.5 eV, with 1 hole between them for every 15 atoms."]}, "run_times": {"this_property": ["The learned potential PET-OMat, relaxations of a supercell with an antisite pair, 2 runs (60 atoms): 87 s (3 defect positions) and 1.9 min (9 defect positions) on 16 vCPUs.", "r²SCAN+rVV10 relaxation in a fixed cell, 25 runs (60 atoms, 3×3×3 k-mesh): from 2.5 min (7 steps) to 19 min (spin-polarised, 7 steps) on 16 vCPUs (Intel Xeon), summing to 3.7 h.", "r²SCAN+rVV10 single point, 20 runs: from 12 s (15 atoms, 108 k-points) to 15 min (60 atoms, 5×5×5 k-mesh, spin-polarised) on 16 vCPUs, summing to 2.0 h.", "r²SCAN+rVV10 single point (60 atoms, 5×5×5 k-mesh, spin-polarised): 17 min on 32 vCPUs (Intel Xeon).", "Together these used 102 vCPU-hours.", "Its runs, timed or not, include those on the perfect crystal."]}}